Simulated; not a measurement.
{"material": "I-4 Cu₂ZnSnSe₄(001) on R-3m NaTmS₂(10-14)", "family": "junctions of semiconductors and insulators", "design": {"substrate": "NaTmS2", "film": "Cu2ZnSnSe4", "fit": 1}, "method": "One abrupt interface between two stoichiometric slabs in vacuum, at 0 K, with the film strained to the substrate. Indices are on the axes of each space group's standard setting. Each crystal was relaxed beforehand in r²SCAN+rVV10 in VASP. The learned potential PET-MAD ranked its faces and endings, and with D3 chose the arrangement, and but for magnetic metals and some other magnets set the film's thinning and inner displacements and each slab's far face, which DFT holds as they are. r²SCAN+rVV10 in our DFT code (PAW, 480 eV, dipole correction) relaxed up to 6 Å on each side of the interface, and the same atoms of each slab alone, for up to three pairs of endings. The values are those of the pair with the highest work of separation less the cost of its two cuts, which is the potential's less what the bare slabs gain in DFT. Band edges are those of the unstrained bulk crystals in HSE06, plus any spin–orbit shift from r²SCAN in VASP, lined up by the atoms' potentials in each slab's middle, and followed to the interface along any field there.", "check_against_measurements": {"summary": "The valence offsets were compared with published measurements on 103 pairs, whatever face was measured, and the conduction offsets on 40, many of them derived from measured gaps. They were 0.91 and 0.93 eV off (root mean square). Half of the valence offsets were within 0.38 eV, but 19 missed by over 1 eV, and the worst by 3.9 eV. Sorted afterwards, those with a face that is said to be made neutral by a partly filled plane, or with a warning of a field, did no better than predicting no change, and those with a gap of over 6 eV were about 1.2 eV off. The work and the dipole are unchecked. About a fifth of the library was added after this comparison: most of its magnets, ordered alloys and semimetals, every crystal of over 24 atoms, and those with Pr, Nd or a noble gas.", "properties": {"valence offset": {"bar": "missed, with a mean error in a change of 0.92 eV, against a bar of 0.35 and 1.76 for predicting no change", "least_change_taken_as_resolved": "0.95 eV"}, "conduction offset": {"bar": "missed, with a mean error in a change of 0.70 eV, against a bar of 0.35 and 1.42 for predicting no change", "least_change_taken_as_resolved": "0.95 eV"}}}, "warnings": ["The 4f electrons of Tm are held in the core, as for a trivalent atom, by pslibrary's PAW files with an added f projector that was set by agreement with VASP.", "Nothing tests how far the two crystals would react in time, or whether this interface could be grown. Other faces, endings or oxygen contents can give very different values."], "caution": "Some of these results are doubtful; see the notes after them.", "substrate": {"formula": "NaTmS2", "space_group": "R-3m", "lattice_lengths_A": [3.896, 3.896, 19.649], "face": "(10-14)", "cells_in_the_ending": 1, "outer_planes_before_relaxing": "NaTmS₂, NaTmS₂ at 2.9 Å", "on_the_relaxed_bare_face": "each element's outermost atom lies at a depth of 0.0 Å for S, 0.1 Å for Na and 0.3 Å for Tm", "hse06_gap_eV": 3.17, "r2scan_rvv10_gap_without_spin_orbit_coupling_eV": 2.67, "spin_orbit_coupling_included": true, "bare_ionisation_energy_eV": 5.76, "bare_electron_affinity_eV": 2.6}, "film": {"formula": "Cu2ZnSnSe4", "space_group": "I-4", "lattice_lengths_A": [5.678, 5.678, 11.33], "face": "(001)", "cells_in_the_ending": 2, "outer_planes_before_relaxing": "CuZn, Se₄ at 1.4 Å, Cu₂Sn₂ at 2.8 Å", "on_the_relaxed_bare_face": "each element's outermost atom lies at a depth of 0.0 Å for Cu, 0.1 Å for Se, 0.4 Å for Zn and 1.7 Å for Sn", "note": "The lattice lengths are the unstrained crystal's, and the bare levels the strained film's.", "hse06_gap_eV": 0.76, "r2scan_rvv10_gap_without_spin_orbit_coupling_eV": 0.08, "spin_orbit_coupling_included": true, "bare_ionisation_energy_eV": 5.36, "bare_electron_affinity_eV": 4.59}, "fit": "2 cells of Cu₂ZnSnSe₄(001) on 2 of NaTmS₂(10-14), with [110] along [1-210], in 61.9 Å² and 120 atoms; the film is strained by −1.1% and −3.0% in the plane and +2.7% along its normal", "values": {"valence_offset_eV": 1.6, "conduction_offset_eV": -0.8, "work_of_separation_J_per_m2": 0.78, "shortest_distance_across_A": 2.36, "interface_dipole_eV": 1.19, "alignment": "straddling (type I), with the lower conduction edge in Cu₂ZnSnSe₄ and the higher valence edge in Cu₂ZnSnSe₄"}, "standard_errors": {"work_of_separation_J_per_m2": 0.07, "valence_offset_eV": 0.23, "conduction_offset_eV": 0.23, "interface_dipole_eV": 0.01, "shortest_distance_across_A": 0.02}, "definitions": {"valence_offset_eV": "The film's valence edge less the substrate's.", "conduction_offset_eV": "The film's conduction edge less the substrate's.", "work_of_separation_J_per_m2": "The energy to part the interface into two relaxed slabs, with the film still strained.", "shortest_distance_across_A": "The shortest distance between an atom of the substrate and one of the film.", "interface_dipole_eV": "How far joining raises the film's levels against the substrate's, from where a common vacuum level puts them.", "standard_errors": "Rough allowances for tied endings, a field in a slab, charge in r²SCAN's bands or a semimetal's gap on the k-mesh. They aren't statistical, and leave out the method's own error."}, "search": ["the learned potential PET-MAD, with D3's dispersion, relaxed 32 placings of 2 pairs of endings, and has a work of separation of 0.85 J/m² for this one", "NaTmS₂ ends, before relaxing and in one cell of its face, in NaTmS₂, NaTmS₂ at 2.9 Å", "Cu₂ZnSnSe₄(001) is made neutral by a partly filled outer plane, and ends, before relaxing and in 2 cells of its face, in CuZn, Se₄ at 1.4 Å, Cu₂Sn₂ at 2.8 Å", "the potential has no spin, and was given Y in place of Tm"], "other_endings": ["in the same DFT with Cu₂ZnSnSe₄ ending in CuSn, Se₄ at 1.5 Å, Cu₂Zn₂ at 2.8 Å, which ranks 0.00 J/m² behind: valence offset +1.13 eV, conduction offset −1.27 eV, dipole +1.18 eV and work of separation 0.91 J/m², with a bare ionisation energy of 5.81 eV for Cu₂ZnSnSe₄ and Cu–S nearest across (its joined cell's furthest atom, of Sn, moved 1.85 Å; less sure, for a field in a slab, a rearranged joined cell and a rearranged bare slab)", "another pair of endings ties with the first, in this ranking or in the potential's alone, so its values could have come first"], "bonding": "shortest distance across 2.36 Å (Cu–S, the film's atom first); contacts within 1.17 times their covalent radii and 0.7 Å of both atoms' shortest: Cu–S 1.6 per nm² at 2.36 Å, Zn–S 3.2 per nm² at 2.52–2.55 Å, Se–Tm 3.2 per nm² at 2.86–2.98 Å, Se–Na 3.2 per nm² at 2.89–3.04 Å, Zn–Na 1.6 per nm² at 2.90 Å, Cu–Tm 1.6 per nm² at 2.97 Å, Zn–Tm 1.6 per nm² at 2.97 Å", "structure": {"cell_A": [[7.792, 0.0, 0.0], [0.0, 7.946, 0.0], [0.0, 0.0, 53.76]], "symbols": "S Na Tm S S Na Tm S S Na Tm S S Na Tm S S Na Tm S S Na Tm S S Na Tm S S Na Tm S S Na Tm S S Na Tm S S Na Tm S S Na Tm S S Na Tm S S Na Tm S Cu Zn Se Se Se Se Cu Sn Cu Sn Se Se Se Se Cu Zn Cu Zn Se Se Se Se Cu Sn Cu Sn Se Se Se Se Cu Zn Cu Zn Se Se Se Se Cu Sn Cu Sn Se Se Se Se Cu Zn Cu Zn Se Se Se Se Cu Sn Cu Sn Se Se Se Se Cu Zn", "substrate_atoms": 56, "positions_from_the_learned_potential_A": [[1.95, 6.44, 6.68], [0.0, 4.38, 6.81], [0.0, 0.28, 6.98], [1.95, 2.21, 6.89], [0.0, 0.43, 9.62], [1.95, 6.29, 9.62], [1.95, 2.36, 9.62], [3.9, 4.24, 9.72], [1.95, 2.41, 12.39], [0.0, 0.3, 12.48], [0.0, 4.28, 12.48], [1.95, 6.14, 12.56], [0.0, 4.32, 15.17], [1.95, 2.22, 15.26], [1.95, 6.19, 15.26], [3.9, 0.11, 15.34], [1.95, 6.23, 17.95], [0.0, 4.13, 18.04], [0.0, 0.15, 18.04], [1.95, 2.02, 18.12], [7.79, 0.17, 20.8], [1.99, 6.08, 20.87], [1.92, 2.1, 20.86], [3.9, 3.96, 20.92], [1.85, 2.16, 23.58], [7.79, 7.89, 23.66], [0.01, 4.18, 23.69], [2.08, 5.95, 23.86], [5.85, 6.44, 6.68], [3.9, 4.38, 6.81], [3.9, 0.28, 6.98], [5.85, 2.21, 6.89], [3.9, 0.43, 9.62], [5.84, 6.29, 9.62], [5.84, 2.36, 9.62], [7.79, 4.24, 9.72], [5.84, 2.41, 12.39], [3.9, 0.3, 12.48], [3.9, 4.28, 12.48], [5.84, 6.14, 12.56], [3.9, 4.32, 15.17], [5.84, 2.22, 15.26], [5.84, 6.19, 15.26], [7.79, 0.11, 15.34], [5.84, 6.23, 17.95], [3.9, 4.13, 18.04], [3.9, 0.15, 18.04], [5.84, 2.02, 18.12], [3.9, 0.22, 20.79], [5.8, 6.08, 20.89], [5.88, 2.09, 20.86], [7.78, 4.05, 20.96], [5.93, 2.15, 23.67], [3.89, 0.21, 23.55], [3.86, 3.92, 23.61], [5.67, 5.91, 23.89], [3.77, 6.01, 47.01], [3.75, 2.06, 46.88], [1.5, 1.99, 47.0], [5.99, 2.09, 47.0], [5.98, 6.19, 47.08], [1.55, 5.84, 47.08], [5.49, 0.11, 45.62], [1.57, 7.82, 45.49], [2.03, 3.96, 45.62], [5.94, 4.22, 45.49], [3.7, 0.1, 44.01], [3.82, 3.99, 44.01], [0.17, 4.06, 43.94], [7.35, 0.02, 43.94], [3.77, 2.04, 42.62], [3.76, 6.02, 42.62], [7.66, 6.01, 42.62], [7.66, 2.04, 42.62], [1.79, 6.13, 41.2], [5.74, 5.9, 41.2], [5.68, 2.15, 41.2], [1.85, 1.93, 41.2], [5.71, 4.03, 39.71], [1.81, 4.03, 39.71], [1.81, 0.05, 39.71], [5.71, 0.06, 39.71], [3.87, 4.06, 38.18], [3.65, 0.02, 38.17], [7.76, 0.09, 38.18], [7.55, 4.0, 38.17], [3.77, 6.01, 36.8], [3.76, 2.04, 36.8], [7.66, 2.04, 36.8], [7.66, 6.02, 36.8], [1.79, 2.15, 35.38], [5.74, 1.93, 35.38], [5.68, 6.13, 35.38], [1.85, 5.9, 35.38], [5.71, 0.05, 33.89], [1.81, 0.06, 33.89], [1.81, 4.03, 33.89], [5.71, 4.03, 33.89], [3.87, 0.09, 32.36], [3.65, 4.0, 32.36], [7.76, 4.06, 32.36], [7.55, 0.02, 32.36], [3.76, 2.04, 31.0], [3.75, 6.02, 30.98], [7.67, 6.01, 30.98], [7.66, 2.05, 30.99], [1.78, 6.12, 29.55], [5.73, 5.91, 29.59], [5.68, 2.14, 29.6], [1.85, 1.93, 29.58], [5.74, 4.01, 28.11], [1.79, 4.01, 28.07], [1.8, 0.06, 28.05], [5.74, 0.06, 28.08], [3.89, 3.94, 26.6], [3.68, 0.31, 26.59], [7.73, 7.93, 26.57], [7.54, 4.21, 26.57], [7.1, 2.06, 25.71], [3.83, 6.13, 25.58]], "relaxed_positions_A": [[1.95, 6.44, 6.68], [0.0, 4.38, 6.81], [0.0, 0.28, 6.98], [1.95, 2.21, 6.89], [0.0, 0.43, 9.62], [1.95, 6.29, 9.62], [1.95, 2.36, 9.62], [3.9, 4.24, 9.72], [1.95, 2.41, 12.39], [0.0, 0.3, 12.48], [0.0, 4.28, 12.48], [1.95, 6.14, 12.56], [0.0, 4.32, 15.17], [1.95, 2.22, 15.26], [1.95, 6.19, 15.26], [3.9, 0.11, 15.34], [1.95, 6.23, 17.95], [0.0, 4.13, 18.04], [0.0, 0.15, 18.04], [1.95, 2.02, 18.12], [7.79, 0.2, 20.75], [1.99, 6.06, 20.86], [1.92, 2.08, 20.83], [3.91, 3.91, 20.89], [1.87, 2.15, 23.5], [7.79, 7.87, 23.62], [0.01, 4.13, 23.64], [2.07, 5.86, 23.78], [5.85, 6.44, 6.68], [3.9, 4.38, 6.81], [3.9, 0.28, 6.98], [5.85, 2.21, 6.89], [3.9, 0.43, 9.62], [5.84, 6.29, 9.62], [5.84, 2.36, 9.62], [7.79, 4.24, 9.72], [5.84, 2.41, 12.39], [3.9, 0.3, 12.48], [3.9, 4.28, 12.48], [5.84, 6.14, 12.56], [3.9, 4.32, 15.17], [5.84, 2.22, 15.26], [5.84, 6.19, 15.26], [7.79, 0.11, 15.34], [5.84, 6.23, 17.95], [3.9, 4.13, 18.04], [3.9, 0.15, 18.04], [5.84, 2.02, 18.12], [3.9, 0.24, 20.73], [5.8, 6.06, 20.88], [5.88, 2.08, 20.83], [7.78, 3.99, 20.93], [5.92, 2.14, 23.58], [3.9, 0.17, 23.51], [3.87, 3.89, 23.54], [5.68, 5.83, 23.81], [3.77, 6.0, 46.96], [3.75, 2.05, 46.83], [1.5, 1.98, 46.96], [5.99, 2.08, 46.96], [5.98, 6.18, 47.03], [1.55, 5.82, 47.03], [5.49, 0.1, 45.57], [1.57, 7.8, 45.44], [2.03, 3.95, 45.58], [5.94, 4.2, 45.44], [3.7, 0.08, 43.97], [3.82, 3.97, 43.96], [0.17, 4.05, 43.89], [7.35, 0.01, 43.89], [3.77, 2.03, 42.57], [3.77, 6.0, 42.57], [7.66, 6.0, 42.57], [7.66, 2.03, 42.57], [1.79, 6.11, 41.15], [5.74, 5.89, 41.15], [5.68, 2.14, 41.15], [1.85, 1.92, 41.15], [5.71, 4.01, 39.66], [1.81, 4.01, 39.66], [1.81, 0.04, 39.66], [5.71, 0.04, 39.66], [3.87, 4.05, 38.13], [3.65, 0.01, 38.13], [7.76, 0.07, 38.13], [7.55, 3.98, 38.13], [3.77, 6.0, 36.75], [3.77, 2.03, 36.75], [7.66, 2.03, 36.75], [7.66, 6.0, 36.75], [1.79, 2.14, 35.33], [5.74, 1.92, 35.33], [5.68, 6.11, 35.33], [1.85, 5.89, 35.33], [5.71, 0.04, 33.84], [1.81, 0.04, 33.84], [1.81, 4.01, 33.84], [5.71, 4.01, 33.84], [3.87, 0.07, 32.31], [3.65, 3.98, 32.31], [7.76, 4.05, 32.31], [7.55, 0.01, 32.31], [3.76, 2.03, 30.95], [3.75, 6.0, 30.93], [7.68, 6.0, 30.93], [7.66, 2.03, 30.94], [1.78, 6.11, 29.48], [5.74, 5.87, 29.53], [5.67, 2.14, 29.54], [1.85, 1.9, 29.53], [5.74, 4.0, 28.04], [1.78, 3.98, 28.01], [1.78, 0.06, 28.02], [5.74, 0.04, 28.05], [3.89, 3.85, 26.52], [3.67, 0.25, 26.54], [7.73, 7.96, 26.51], [7.54, 4.23, 26.49], [7.03, 2.09, 25.66], [3.84, 6.06, 25.56]], "largest_force_eV_per_A": 0.027}, "notes_on_the_results": {"known_limit": "Where our DFT code holds a lanthanide's 4f shell in the core, it uses pslibrary's PAW files with an added f projector. That projector was set by agreement with VASP, so a repeat in VASP isn't wholly independent. Our DFT code often warns that a k-mesh, which is shifted off Γ, lacks the crystal's symmetry. For 107 bulk crystals with that warning, the HSE06 gaps were within 0.1 eV of VASP's. Its effect on the slabs is untested. ", "warnings": ["Cu₂ZnSnSe₄'s bare levels, and so the dipole, are those of its partly filled plane, and may be far from a real surface's. So may the line-up, where the crystals hardly bond.", "r²SCAN all but closes Cu₂ZnSnSe₄'s gap, so its edges are less sure.", "The joined cell has rearranged, moving an atom of Zn in Cu₂ZnSnSe₄ by 3.8 Å, and another search could end elsewhere.", "Alone, the slab of Cu₂ZnSnSe₄ has rearranged, moving an atom of Zn by 4.0 Å. Its bare levels are that slab's, and the work is measured against it."]}, "run_times": ["structure search with the learned potential PET-MAD and D3 (120 atoms): 433 s on 16 vCPUs (AMD EPYC).", "r²SCAN+rVV10 potentials and edges of a bulk crystal in our DFT code, 2 runs (4 to 8 atoms): 8 to 9 s each on 16 vCPUs (AMD EPYC, Intel Xeon).", "HSE06 band edges of a bulk crystal in our DFT code (4 atoms): 19 s on 16 vCPUs (AMD EPYC).", "HSE06 band edges of a bulk crystal in our DFT code (8 atoms): 23 s on 16 vCPUs (Intel Xeon).", "r²SCAN+rVV10 relaxation of a slab in our DFT code, 5 runs (56 to 120 atoms): 57 to 843 s each on 16 vCPUs (Intel Xeon).", "r²SCAN+rVV10 single point of a slab in our DFT code, 5 runs (56 to 120 atoms): 111 to 515 s each on 16 vCPUs (Intel Xeon)."]}